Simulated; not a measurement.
{"formula": "La2Zr3Sn4", "space_group": "P2_1/c", "property": "magnetic ground state among collinear orders", "method": {"name": "r²SCAN", "program": "dft", "known_error": "On metals with no moment on V to Ni or in an f shell in our tests, it told rightly whether a magnet has a net moment or is an antiferromagnet in 4 of 7, gave moments to 7 of 18 that have no magnetic order, and made weak magnets' moments several times too large. Its competing phases and elements may have used any of our builds. Put on one zero, their energies agreed within 0.13 meV per atom in nine of ten, but about one magnetic run in fifty ended in another state."}, "notes": ["The moments are spins alone, and a site's is that within a sphere whose radius is about 0.4 of its atom's shortest bond.", "A label such as Zr1 counts that element's sites, in the structure's order.", "The values with spin–orbit coupling rest on a further run, with no atom moved and the spins started along c. All the others leave it out."], "caution": "Some of these results are doubtful; see the notes after them.", "values": {"magnetic_order": "ferromagnetic", "kind_of_order_is_decided_in_this_method": true, "net_moment_μB_per_formula_unit": 1.65, "magnetisation_T": 0.081, "site_moments_μB": {"La": 0.09, "Zr1": 0.37, "Zr2": 0.21, "Sn1": -0.04, "Sn2": -0.04}, "spin_polarisation_at_fermi_level_percent": -4, "with_spin_orbit": {"sizes_of_spin_moments_μB": {"Zr": {"from": 0.25, "to": 0.4}}, "net_spin_moment_μB_per_formula_unit": 1.91}, "without_it_on_the_same_k_points": {"sizes_of_spin_moments_μB": {"Zr": {"from": 0.25, "to": 0.4}}, "net_spin_moment_μB_per_formula_unit": 1.89}, "list_of_orders": [{"order": "parallel spins", "energy_meV_per_magnetic_atom": 0}, {"order": "another order (0.3 μB on only 1/3 of the Zr)", "energy_meV_per_magnetic_atom": 4.6}, {"order": "spins opposed in all of the Zr1–Zr1 pairs at 5.62 Å (0.2 μB on only 1/3 of the Zr)", "energy_meV_per_magnetic_atom": 4.8}, {"order": "spins opposed in all of the Zr1–Zr2 pairs at 3.48 Å and all of the Zr1–Zr1 pairs at 5.62 Å (0.2 μB on only 1/3 of the Zr)", "energy_meV_per_magnetic_atom": 5.2}]}, "structure": {"cell": {"a": 8.02, "b": 8.011, "c": 7.894, "beta": 110}, "sites": [["La", "4e", 0.3133, 0.1688, 0.4416], ["Zr", "2a", 0, 0, 0], ["Zr", "4e", 0.2444, 0.6675, 0.2521], ["Sn", "4e", 0.0053, 0.1356, 0.6386], ["Sn", "4e", 0.4108, 0.5434, 0.6415]], "relaxed_in": "r²SCAN", "starting_structure": "a guess, made by putting other elements into another crystal's structure, and relaxing or resizing it with learned potentials"}, "ground_state": {"method": "r²SCAN", "program": "dft", "energy_above_hull_meV_per_atom": 0}, "notes_on_the_results": {"notes": ["By their coarse meshes of k-points, the list's energies can be several meV off.", "The polarisation is averaged over about 0.1 eV, and is negative since it favours the minority spin.", "DFT often gives a metal weak moments that the real one lacks, so this one's may not be real.", "This is the lowest state found from 19 collinear starts. The list's distances and energies, per Zr, are from rougher runs with fewer k-points, on the structure relaxed from parallel spins. With the two compared states relaxed and with the full k-points, the best other state lies 4.9 meV per Zr higher. The list leaves out the state without moments, which lies at +6.6."]}}